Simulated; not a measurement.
{"material": "Pnma TiSi(001) on Pmc2₁ InGaN₂(010) [wurtzite (10-10)]", "family": "metals on semiconductors and insulators", "design": {"substrate": "InGaN2", "film": "TiSi", "fit": 1}, "method": "One abrupt interface between two stoichiometric slabs in vacuum, at 0 K, with the film strained to the substrate. Indices are on the axes of each space group's standard setting. Each crystal was relaxed beforehand in r²SCAN+rVV10 in VASP. The learned potential PET-MAD ranked its faces and endings, and with D3 chose the arrangement, and but for magnetic metals and some other magnets set the film's thinning and inner displacements and each slab's far face, which DFT holds as they are. r²SCAN+rVV10 in our DFT code (PAW, 480 eV, dipole correction) relaxed up to 6 Å on each side of the interface, and the same atoms of each slab alone, for up to three pairs of endings. The values are those of the pair with the highest work of separation less the cost of its two cuts, which is the potential's less what the bare slabs gain in DFT. Band edges are those of the unstrained bulk crystals in HSE06, plus any spin–orbit shift from r²SCAN in VASP, lined up by the atoms' potentials in each slab's middle, and followed to the interface along any field there.", "check_against_measurements": {"summary": "The barriers were compared with published measurements on 249 pairs, whatever face was measured and with a pair's two barriers related by its measured gap, and were 0.45 eV off for electrons and 0.53 for holes (root mean square), with the largest misses on wide gaps. Their differences between two substrates under one metal beat predicting none, though for electrons only narrowly without the gaps of over 5 eV, but those between two metals on one substrate didn't: they were 0.44 eV off against 0.38, though 70% of those measured at 0.2 eV or more had the right sign. The works were compared with those of 62 pairs, mostly from liquid drops on ceramics or glass and then raised by 28% (the median by which the solid metals' calculated surface energies exceed their liquids' measured surface tensions), and were 0.76 J/m² too high on average, most of all on nitrides, SiC and diamond, and their differences were worse than predicting none (1.04 against 0.54 J/m²). The dipole is unchecked. Where two metals' barriers were calculated to differ by 0.65 eV or more, the measured difference was typically a third of that, so a ranking of metals is the calculation's, and may not hold in real contacts. The 25 electron barriers that were calculated at 0.6 eV or less, with 1.5 eV or more for holes, were 0.5 eV too low on average. About a fifth of the library was added after this comparison: most of its magnets, ordered alloys and semimetals, every crystal of over 24 atoms, and those with Pr, Nd or a noble gas. Eleven electron barriers with those metals, seven of them Cr's, were then 0.77 eV off, or 0.43 without Cr on BN, which was 2.2 eV too low. Three more were stopped unfinished.", "properties": {"electron barrier": {"bar": "missed, with an error in a change of substrate of 0.63 eV, against a bar of 0.40 and 1.31 for predicting no change", "least_change_taken_as_resolved": "0.65 eV"}, "hole barrier": {"bar": "missed, with an error in a change of substrate of 0.80 eV, against a bar of 0.40 and 1.71 for predicting no change", "least_change_taken_as_resolved": "0.8 eV"}}, "failed": {"a barrier's change between two metals on one substrate": "an error of 0.44 eV, against a bar of 0.40 and 0.38 for predicting no change", "work of separation": "an error in a change of 1.04 J/m², against a bar of 0.45 and 0.54 for predicting no change"}}, "known_limit": "Against measurements of liquid metals on crystals with a gap, this method's works of separation did worse than predicting no change. They are those of ideal, clean faces, and can be many times the measured ones, above all on diamond, SiC and nitrides.", "warnings": ["Under this face, InGaN₂'s ordered cell has planes with unlike shares of In and Ga, where a random alloy's are alike. So its bare levels and the values belong to this ordering and ending, and needn't be the alloy's.", "InGaN₂ is a small ordered cell, which stands for a crystal whose mixed atoms are usually disordered. Its gap and band edges may differ from a random one's by a few tenths of an eV.", "Nothing tests how far the two crystals would react in time, or whether this interface could be grown. Other faces, endings or oxygen contents can give very different values."], "caution": "Some of these results are doubtful; see the notes after them.", "substrate": {"formula": "InGaN2", "space_group": "Pmc2_1", "lattice_lengths_A": [3.341, 5.848, 5.45], "face": "(010)", "cells_in_the_ending": 1, "outer_planes_before_relaxing": "InN, GaN at 1.0 Å, GaN at 2.8 Å", "on_the_relaxed_bare_face": "each element's outermost atom lies at a depth of 0.0 Å for N, 0.2 Å for In and 0.8 Å for Ga", "hse06_gap_eV": 1.59, "r2scan_rvv10_gap_without_spin_orbit_coupling_eV": 0.82, "spin_orbit_coupling_included": true, "bare_ionisation_energy_eV": 5.82, "bare_electron_affinity_eV": 4.23}, "film": {"formula": "TiSi", "space_group": "Pnma", "lattice_lengths_A": [6.5, 3.627, 4.988], "face": "(001)", "cells_in_the_ending": 1, "outer_planes_before_relaxing": "TiSi, TiSi at 1.2 Å, TiSi at 2.5 Å", "on_the_relaxed_bare_face": "each element's outermost atom lies at a depth of 0.0 Å for Si and 0.1 Å for Ti", "note": "The lattice lengths are the unstrained crystal's, and the bare levels the strained film's.", "bare_work_function_eV": 4.02}, "fit": "3 cells of TiSi(001) on 4 of InGaN₂(010), with [100] along [100], in 72.8 Å² and 188 atoms; the film is strained by +2.8% and +0.2% in the plane and −0.6% along its normal", "values": {"electron_barrier_eV": -0.33, "hole_barrier_eV": 1.92, "work_of_separation_J_per_m2": 2.23, "shortest_distance_across_A": 1.84, "interface_dipole_eV": 0.12}, "standard_errors": {"electron_barrier_eV": 0.33, "hole_barrier_eV": 0.33, "interface_dipole_eV": 0.33}, "definitions": {"electron_barrier_eV": "The substrate's conduction edge less the Fermi level.", "hole_barrier_eV": "The Fermi level less the substrate's valence edge.", "work_of_separation_J_per_m2": "The energy to part the interface into two relaxed slabs, with the film still strained.", "shortest_distance_across_A": "The shortest distance between an atom of the substrate and one of the film.", "interface_dipole_eV": "How far joining raises the film's levels against the substrate's, from where a common vacuum level puts them.", "standard_errors": "Rough allowances for tied endings, a field in a slab, charge in r²SCAN's bands or a semimetal's gap on the k-mesh. They aren't statistical, and leave out the method's own error."}, "search": ["the learned potential PET-MAD, with D3's dispersion, relaxed 32 placings of 2 pairs of endings, and has a work of separation of 2.36 J/m² for this one", "InGaN₂ ends, before relaxing and in one cell of its face, in InN, GaN at 1.0 Å, GaN at 2.8 Å", "TiSi ends, before relaxing and in one cell of its face, in TiSi, TiSi at 1.2 Å, TiSi at 2.5 Å", "InGaN₂'s indices are on its ordered cell's axes, and its (010) is the (10-10) face of its parent wurtzite"], "other_endings": ["in the same DFT with InGaN₂ ending in GaN, InN at 1.0 Å, which ranks 0.28 J/m² behind: electron barrier −0.32 eV, hole barrier 1.91 eV, dipole −0.63 eV and work of separation 2.00 J/m², with a bare ionisation energy of 6.56 eV for InGaN₂ and Si–N nearest across (its joined cell's furthest atom, of Ti, moved 0.49 Å; less sure, for charge in r²SCAN's own bands and a negative barrier)"], "bonding": "shortest distance across 1.84 Å (Si–N, the film's atom first); contacts within 1.17 times their covalent radii and 0.7 Å of both atoms' shortest: Si–N 2.7 per nm² at 1.84–1.89 Å, Ti–N 5.5 per nm² at 1.99–2.05 Å, Ti–In 4.1 per nm² at 2.66–3.08 Å, Si–In 5.5 per nm² at 2.72–2.86 Å", "structure": {"cell_A": [[6.682, 0.0, 0.0], [0.0, 10.899, 0.0], [0.0, 0.0, 48.0]], "symbols": "In N Ga N N Ga N In In N Ga N N Ga N In In N Ga N N Ga N In In N Ga N N Ga N In In N Ga N N Ga N In In N Ga N N Ga N In In N Ga N N Ga N In In N Ga N N Ga N In In N Ga N N Ga N In In N Ga N N Ga N In In N Ga N N Ga N In In N Ga N N Ga N In In N Ga N N Ga N In In N Ga N N Ga N In In N Ga N N Ga N In In N Ga N N Ga N In Ti Si Si Ti Ti Si Si Ti Ti Si Si Ti Ti Si Si Ti Ti Si Si Ti Ti Si Si Ti Ti Si Si Ti Ti Si Si Ti Ti Si Si Ti Ti Si Si Ti Ti Si Si Ti Ti Si Si Ti Ti Si Si Ti Ti Si Si Ti Ti Si Si Ti", "substrate_atoms": 128, "positions_from_the_learned_potential_A": [[6.68, 5.25, 7.1], [0.0, 3.22, 6.88], [1.67, 2.71, 7.72], [1.67, 0.78, 7.92], [1.67, 3.5, 9.57], [1.67, 5.43, 9.74], [0.0, 0.57, 10.59], [0.0, 2.74, 10.64], [0.0, 5.45, 12.68], [0.0, 3.28, 12.74], [1.67, 2.72, 13.65], [1.67, 0.77, 13.75], [1.67, 3.5, 15.43], [1.67, 5.44, 15.53], [0.0, 0.55, 16.43], [0.0, 2.72, 16.5], [0.0, 5.45, 18.52], [0.0, 3.28, 18.59], [1.67, 2.72, 19.5], [1.67, 0.77, 19.6], [1.67, 3.5, 21.28], [1.67, 5.44, 21.37], [0.0, 0.55, 22.28], [0.0, 2.72, 22.35], [6.67, 5.45, 24.37], [0.01, 3.27, 24.45], [1.69, 2.73, 25.33], [1.67, 0.77, 25.5], [1.76, 3.56, 27.06], [1.73, 5.49, 27.17], [5.88, 0.26, 29.03], [6.68, 3.19, 28.14], [6.68, 10.7, 7.1], [0.0, 8.67, 6.88], [1.67, 8.16, 7.72], [1.67, 6.23, 7.92], [1.67, 8.95, 9.57], [1.67, 10.88, 9.74], [0.0, 6.02, 10.59], [0.0, 8.19, 10.64], [0.0, 10.9, 12.68], [0.0, 8.73, 12.74], [1.67, 8.17, 13.65], [1.67, 6.22, 13.75], [1.67, 8.95, 15.43], [1.67, 10.89, 15.53], [0.0, 6.0, 16.43], [0.0, 8.17, 16.5], [0.0, 10.9, 18.52], [0.0, 8.73, 18.59], [1.67, 8.17, 19.5], [1.67, 6.22, 19.6], [1.67, 8.95, 21.28], [1.67, 10.89, 21.37], [0.0, 6.0, 22.28], [0.0, 8.17, 22.35], [0.02, 10.89, 24.36], [6.67, 8.73, 24.45], [1.67, 8.18, 25.31], [1.68, 6.25, 25.42], [1.66, 8.95, 27.15], [1.94, 10.82, 27.15], [0.01, 5.87, 28.07], [6.62, 8.11, 28.14], [3.34, 5.25, 7.1], [3.34, 3.22, 6.88], [5.01, 2.71, 7.72], [5.01, 0.78, 7.92], [5.01, 3.5, 9.57], [5.01, 5.43, 9.74], [3.34, 0.57, 10.59], [3.34, 2.74, 10.64], [3.34, 5.45, 12.68], [3.34, 3.28, 12.74], [5.01, 2.72, 13.65], [5.01, 0.77, 13.75], [5.01, 3.5, 15.43], [5.01, 5.44, 15.53], [3.34, 0.55, 16.43], [3.34, 2.72, 16.5], [3.34, 5.45, 18.52], [3.34, 3.28, 18.59], [5.01, 2.72, 19.5], [5.01, 0.77, 19.6], [5.01, 3.5, 21.28], [5.01, 5.44, 21.37], [3.34, 0.55, 22.28], [3.34, 2.72, 22.35], [3.34, 5.43, 24.34], [3.34, 3.25, 24.42], [5.01, 2.72, 25.33], [5.06, 0.77, 25.5], [4.9, 3.56, 27.03], [4.9, 5.48, 27.21], [3.38, 0.6, 28.15], [3.32, 2.84, 28.35], [3.34, 10.7, 7.1], [3.34, 8.67, 6.88], [5.01, 8.16, 7.72], [5.01, 6.23, 7.92], [5.01, 8.95, 9.57], [5.01, 10.88, 9.74], [3.34, 6.02, 10.59], [3.34, 8.19, 10.64], [3.34, 10.9, 12.68], [3.34, 8.73, 12.74], [5.01, 8.17, 13.65], [5.01, 6.22, 13.75], [5.01, 8.95, 15.43], [5.01, 10.89, 15.53], [3.34, 6.0, 16.43], [3.34, 8.17, 16.5], [3.34, 10.9, 18.52], [3.34, 8.73, 18.59], [5.01, 8.17, 19.5], [5.01, 6.22, 19.6], [5.01, 8.95, 21.28], [5.01, 10.89, 21.37], [3.34, 6.0, 22.28], [3.34, 8.17, 22.35], [3.38, 0.02, 24.35], [3.32, 8.76, 24.43], [4.97, 8.17, 25.31], [4.98, 6.24, 25.44], [4.93, 8.91, 27.08], [5.01, 10.84, 27.22], [3.27, 6.02, 28.26], [3.3, 8.31, 28.44], [3.19, 5.76, 41.02], [1.48, 7.58, 41.12], [4.9, 7.58, 40.2], [0.11, 5.76, 39.99], [2.48, 7.58, 38.7], [4.33, 5.76, 38.66], [0.98, 5.76, 37.61], [5.81, 7.58, 37.55], [3.41, 5.77, 36.26], [1.56, 7.57, 36.18], [4.9, 7.58, 35.15], [0.08, 5.76, 35.05], [2.46, 7.56, 33.77], [4.3, 5.76, 33.65], [1.03, 5.75, 32.6], [5.89, 7.58, 32.72], [3.29, 5.81, 30.23], [1.48, 7.63, 31.11], [5.04, 7.64, 30.41], [6.64, 5.77, 30.04], [3.19, 9.4, 41.02], [1.48, 0.31, 41.12], [4.9, 0.31, 40.2], [0.11, 9.39, 39.99], [2.48, 0.31, 38.7], [4.33, 9.39, 38.66], [0.98, 9.39, 37.61], [5.81, 0.31, 37.55], [3.41, 9.4, 36.26], [1.56, 0.31, 36.18], [4.9, 0.31, 35.15], [0.06, 9.39, 35.08], [2.49, 0.32, 33.8], [4.31, 9.39, 33.72], [1.01, 9.42, 32.71], [5.82, 0.31, 32.63], [3.42, 9.29, 31.35], [1.7, 0.32, 31.21], [4.13, 0.29, 29.8], [6.45, 9.77, 30.37], [3.19, 2.13, 41.02], [1.48, 3.95, 41.12], [4.9, 3.95, 40.2], [0.11, 2.13, 39.99], [2.48, 3.94, 38.7], [4.33, 2.13, 38.66], [0.98, 2.13, 37.61], [5.81, 3.94, 37.55], [3.41, 2.13, 36.26], [1.56, 3.94, 36.18], [4.9, 3.94, 35.15], [0.07, 2.13, 35.07], [2.46, 3.95, 33.77], [4.32, 2.13, 33.73], [1.0, 2.12, 32.69], [5.85, 3.94, 32.66], [3.43, 2.23, 31.37], [1.49, 3.9, 31.08], [4.97, 3.9, 30.3], [6.39, 1.73, 30.36]], "relaxed_positions_A": [[6.68, 5.25, 7.1], [0.0, 3.22, 6.88], [1.67, 2.71, 7.72], [1.67, 0.78, 7.92], [1.67, 3.5, 9.57], [1.67, 5.43, 9.74], [0.0, 0.57, 10.59], [0.0, 2.74, 10.64], [0.0, 5.45, 12.68], [0.0, 3.28, 12.74], [1.67, 2.72, 13.65], [1.67, 0.77, 13.75], [1.67, 3.5, 15.43], [1.67, 5.44, 15.53], [0.0, 0.55, 16.43], [0.0, 2.72, 16.5], [0.0, 5.45, 18.52], [0.0, 3.28, 18.59], [1.67, 2.72, 19.5], [1.67, 0.77, 19.6], [1.67, 3.5, 21.28], [1.67, 5.44, 21.37], [0.0, 0.55, 22.28], [0.0, 2.72, 22.35], [6.67, 5.45, 24.39], [0.01, 3.27, 24.44], [1.69, 2.73, 25.35], [1.68, 0.77, 25.49], [1.76, 3.56, 27.07], [1.72, 5.49, 27.19], [5.84, 0.25, 29.04], [6.68, 3.21, 28.18], [6.68, 10.7, 7.1], [0.0, 8.67, 6.88], [1.67, 8.16, 7.72], [1.67, 6.23, 7.92], [1.67, 8.95, 9.57], [1.67, 10.88, 9.74], [0.0, 6.02, 10.59], [0.0, 8.19, 10.64], [0.0, 10.9, 12.68], [0.0, 8.73, 12.74], [1.67, 8.17, 13.65], [1.67, 6.22, 13.75], [1.67, 8.95, 15.43], [1.67, 10.89, 15.53], [0.0, 6.0, 16.43], [0.0, 8.17, 16.5], [0.0, 10.9, 18.52], [0.0, 8.73, 18.59], [1.67, 8.17, 19.5], [1.67, 6.22, 19.6], [1.67, 8.95, 21.28], [1.67, 10.89, 21.37], [0.0, 6.0, 22.28], [0.0, 8.17, 22.35], [0.02, 10.89, 24.37], [6.67, 8.73, 24.44], [1.67, 8.18, 25.33], [1.68, 6.25, 25.42], [1.66, 8.93, 27.14], [1.93, 10.8, 27.15], [-0.0, 5.88, 28.07], [6.61, 8.11, 28.17], [3.34, 5.25, 7.1], [3.34, 3.22, 6.88], [5.01, 2.71, 7.72], [5.01, 0.78, 7.92], [5.01, 3.5, 9.57], [5.01, 5.43, 9.74], [3.34, 0.57, 10.59], [3.34, 2.74, 10.64], [3.34, 5.45, 12.68], [3.34, 3.28, 12.74], [5.01, 2.72, 13.65], [5.01, 0.77, 13.75], [5.01, 3.5, 15.43], [5.01, 5.44, 15.53], [3.34, 0.55, 16.43], [3.34, 2.72, 16.5], [3.34, 5.45, 18.52], [3.34, 3.28, 18.59], [5.01, 2.72, 19.5], [5.01, 0.77, 19.6], [5.01, 3.5, 21.28], [5.01, 5.44, 21.37], [3.34, 0.55, 22.28], [3.34, 2.72, 22.35], [3.33, 5.42, 24.36], [3.34, 3.25, 24.41], [5.01, 2.73, 25.35], [5.07, 0.78, 25.5], [4.9, 3.56, 27.04], [4.9, 5.48, 27.22], [3.37, 0.59, 28.12], [3.32, 2.82, 28.37], [3.34, 10.7, 7.1], [3.34, 8.67, 6.88], [5.01, 8.16, 7.72], [5.01, 6.23, 7.92], [5.01, 8.95, 9.57], [5.01, 10.88, 9.74], [3.34, 6.02, 10.59], [3.34, 8.19, 10.64], [3.34, 10.9, 12.68], [3.34, 8.73, 12.74], [5.01, 8.17, 13.65], [5.01, 6.22, 13.75], [5.01, 8.95, 15.43], [5.01, 10.89, 15.53], [3.34, 6.0, 16.43], [3.34, 8.17, 16.5], [3.34, 10.9, 18.52], [3.34, 8.73, 18.59], [5.01, 8.17, 19.5], [5.01, 6.22, 19.6], [5.01, 8.95, 21.28], [5.01, 10.89, 21.37], [3.34, 6.0, 22.28], [3.34, 8.17, 22.35], [3.39, 0.02, 24.36], [3.32, 8.76, 24.42], [4.96, 8.17, 25.32], [4.98, 6.24, 25.43], [4.92, 8.91, 27.08], [5.0, 10.83, 27.23], [3.27, 6.03, 28.26], [3.29, 8.33, 28.47], [3.19, 5.77, 41.07], [1.48, 7.59, 41.18], [4.9, 7.59, 40.25], [0.1, 5.77, 40.04], [2.48, 7.59, 38.76], [4.33, 5.77, 38.71], [0.97, 5.77, 37.66], [5.81, 7.59, 37.6], [3.41, 5.78, 36.32], [1.55, 7.58, 36.24], [4.9, 7.59, 35.2], [0.05, 5.77, 35.14], [2.47, 7.57, 33.82], [4.33, 5.77, 33.72], [1.0, 5.76, 32.71], [5.9, 7.6, 32.76], [3.29, 5.83, 30.24], [1.48, 7.59, 31.17], [5.03, 7.65, 30.45], [6.61, 5.78, 30.06], [3.19, 9.41, 41.07], [1.48, 0.32, 41.18], [4.9, 0.32, 40.25], [0.1, 9.4, 40.04], [2.48, 0.32, 38.76], [4.33, 9.4, 38.71], [0.97, 9.4, 37.66], [5.81, 0.32, 37.6], [3.41, 9.41, 36.32], [1.55, 0.32, 36.24], [4.9, 0.32, 35.2], [0.07, 9.39, 35.12], [2.49, 0.33, 33.84], [4.32, 9.4, 33.75], [1.03, 9.43, 32.72], [5.83, 0.32, 32.66], [3.41, 9.29, 31.38], [1.7, 0.33, 31.21], [4.1, 0.29, 29.79], [6.47, 9.76, 30.38], [3.19, 2.14, 41.07], [1.48, 3.96, 41.18], [4.9, 3.96, 40.25], [0.1, 2.14, 40.04], [2.48, 3.95, 38.76], [4.33, 2.14, 38.71], [0.97, 2.14, 37.66], [5.81, 3.95, 37.6], [3.41, 2.14, 36.32], [1.55, 3.95, 36.24], [4.9, 3.95, 35.2], [0.07, 2.16, 35.11], [2.47, 3.97, 33.81], [4.32, 2.14, 33.75], [1.01, 2.13, 32.7], [5.87, 3.94, 32.71], [3.42, 2.25, 31.39], [1.49, 3.96, 31.14], [4.97, 3.92, 30.36], [6.38, 1.72, 30.37]], "largest_force_eV_per_A": 0.024}, "notes_on_the_results": {"warnings": ["The Fermi level has reached r²SCAN's own conduction band, whose carriers hold it back, so the barriers are less sure. The edges are read just behind the relaxed atoms.", "A negative barrier's size isn't reliable, since the edges were corrected after the charge had settled, and the k-mesh misses the band's extremum. It means that there is little or no barrier, and that the other is about the gap.", "The joined cell has rearranged, moving an atom of N in InGaN₂ by 1.3 Å, and another search could end elsewhere.", "The crystals have begun to react or mix, and the values include that. These atoms have lost at least half of their shortest bonds to their own crystal, and are bonded to the other: 1 N of InGaN₂ (from In to Si)."]}, "run_times": ["structure search with the learned potential PET-MAD and D3 (188 atoms): 306 s on 16 vCPUs (Intel Xeon).", "r²SCAN+rVV10 potentials and edges of a bulk crystal in our DFT code (8 atoms): 4 s on 16 vCPUs (AMD EPYC).", "HSE06 band edges of a bulk crystal in our DFT code (8 atoms): 22 s on 16 vCPUs (AMD EPYC).", "r²SCAN+rVV10 relaxation of a slab in our DFT code, 5 runs (60 to 188 atoms): 142 to 772 s each on 16 vCPUs (Intel Xeon).", "r²SCAN+rVV10 single point of a slab in our DFT code, 2 runs (188 atoms): 278 to 391 s each on 60 vCPUs (Intel Xeon).", "r²SCAN+rVV10 single point of a slab in our DFT code, 3 runs (60 to 128 atoms): 151 to 700 s each on 16 vCPUs (Intel Xeon)."]}